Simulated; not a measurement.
{"reaction": "HfCpCl3 + SiH(NH2)3 → HfHCpCl2 + SiCl(NH2)3", "site": "SiH(NH2)3 stands for a hydride on nitride. The surface is silicon nitride.", "what": "Exchange. It breaks Hf–Cl and Si–H, and makes Hf–H and Si–Cl.", "abbreviations": {"Cp": "cyclopentadienyl, C5H5"}, "about": "In area-selective deposition, unwanted growth often starts at a few sites or flaws of the surface that should stay bare. This is one first reaction at such a site, of a precursor, a fragment of one, an inhibitor, a co-reactant or a by-product. The second reactant is a small molecule that stands for one site of a surface, and its other groups only cap the bonds that would go on into the solid. It's free in the gas, so it lacks the solid's stiffness, crowding and neighbouring sites, and a cap that bends round and binds can set a value or a trend. Each molecule is taken as a monomer, though some dimerise, as many of Al's do. The entropies and rates are those of two free molecules, so they don't give a chance of sticking to a surface. The reaction was listed by rule, so the same pair may react faster in another way, and its molecules may never have been made. A complex may be held by a cap, and needn't be the lowest. Formulas show which atoms were joined at the start, and no multiple bonds.", "method": {"program": "PySCF 2.15.1, in Gaussian basis sets with density fitting. Elements beyond Kr have scalar-relativistic core potentials, and lighter ones no relativity.", "search": "The learned potential OrbMol-v2 searched each molecule's shapes, conformers and spins. It sought the path from random guesses with the bonds half made, and by drawing the free molecules together, and followed each saddle down on both sides. Isomers of one complex are taken to interconvert freely.", "structures": "The lowest few forms of each molecule and the lowest path's saddles were relaxed in ωB97X-D3(BJ), in def2-TZVP with def2-SVP on C and H. So were that path's intermediates, and the reactants' complex and the deepest one where the potential binds them by over 34 kJ/mol, in one whole spin. That functional also gave the harmonic vibrations (by finite differences), the dipoles, the Mayer bond orders and the Hirshfeld charges, whose free atoms are spherical, spin-restricted Hartree–Fock ones.", "energies": "Single points on those structures in def2-TZVPD, with no counterpoise correction. ωB97M-V is the main method, and each molecule has the spin that is lowest in it. Open shells are unrestricted, and so is a singlet saddle, pair's complex or molecule with a partly filled d shell, where ωB97X-D3(BJ) finds that lower. Those states were tested for stability only in that functional, from which the others start. The d⁰ molecules of Cr, Ru and Os were tested too, unless a doubt says otherwise, but are taken as open shells only where all four functionals prefer that by 8 kJ/mol or more, since exact exchange favours it. Other singlet molecules are restricted and untested. r²SCAN has no exact exchange, and usually puts barriers too low. Spin–orbit coupling is left out, but for the levels of free O, OH and halogen atoms, which are from separate first-order PBE0 runs in our DFT code.", "CCSD(T)": "On restricted Hartree–Fock orbitals with a frozen core, in def2-TZVPP, plus MP2's change on going to def2-QZVPP. It isn't extrapolated to a complete basis. Transition metals' outer s and p shells, and the d shells of Ga to Br and In to I, are correlated in these valence bases with no counterpoise correction, which overbinds their saddles and complexes (by up to 26 kJ/mol, or 39%, in a few tests in MP2).", "thermal_terms": "Ideal gases at 1 bar, of rigid rotors with unscaled harmonic vibrations, each in one conformer. The entropy of modes under about 100 cm⁻¹ is damped by Grimme's formula. All the methods share these terms.", "rates": "Transition-state theory from the free reactants over each saddle, with Eckart's tunnelling. That is in series with their meeting, as hard spheres 5 Å across, and with the products' parting, by detailed balance with such a meeting (or for a single product, with its falling apart at kT/h). They're forward rates, in the limit of high pressure, with any complex in a steady state. An error of 10 kJ/mol changes one eightfold at 300 °C. The shared entropies' error can be tenfold too, and isn't in the spread."}, "known_errors": ["Against measurements on small molecules, ωB97M-V missed three of our five marks. Its reaction enthalpies are off by 7 kJ/mol on average (8%) in 27 cases with no transition metal, which passed, and by 20 (24%) in 14 with one, which missed. Its 16 rates of abstraction are off threefold on average, which passed. Its 12 other rates are off twentyfold, and their changes between like cases by 106%, which missed. The worst are its only two of transition metals: Ti(NMe2)4 with NH3 is ten million times too slow, for no known reason, and Fe(CO)4 with H2, which changes spin, 20,000 times too fast. Its 20 activation energies are off by 7 kJ/mol (42%), which missed. In that order CCSD(T), which lacks that Ti case, is off by 6%, 16%, elevenfold, eightfold and 21%. Four more cases have no calculated rate. Nearly all the rates are of silanes and germanes, and none is of Mo, W, Ru, Rh or Ir, nor of an exchange between centres, a silylation, an addition to an oxo or a transfer of O.", "In 47 random cases with a rate, most of them small, a separate search from other random starts gave one over ten times higher in 1 (2%), by 300,000 times, and over ten times lower in 2.", "DFT refines only the potential's lowest saddle for a stage, unless that fails. ", "No site's model was checked against a measurement on a surface. So a small difference between two sites may be chance."], "molecules": {"HfCpCl3": {"spin": "singlet", "reacting_bonds": ["Hf–Cl 2.35 Å, order 1.10"], "charges_e": ["Hf +0.56"], "dipole_D": 4.32, "symmetry_number": 1}, "SiH(NH2)3": {"spin": "singlet", "reacting_bonds": ["Si–H 1.49 Å, order 0.95"], "charges_e": ["Si +0.42"], "dipole_D": 1.11, "symmetry_number": 1}, "HfHCpCl2": {"spin": "singlet", "reacting_bonds": ["Hf–H 1.83 Å, order 0.97"], "charges_e": ["Hf +0.54"], "dipole_D": 3.8, "symmetry_number": 1}, "SiCl(NH2)3": {"spin": "singlet", "reacting_bonds": ["Si–Cl 2.07 Å, order 1.10"], "charges_e": ["Si +0.44"], "dipole_D": 2.49, "symmetry_number": 1}}, "reaction_enthalpy_at_298_K_kJ_mol": {"ωB97M-V": 70.7, "PW6B95-D3(BJ)": 76.7, "PBE0-D3(BJ)": 74.4, "r²SCAN-D4": 76.5, "CCSD(T)": 77.8, "range": "7.1 kJ/mol, 9% of their mean size", "signs": "agree"}, "of_which_zero_point_kJ_mol": -3.5, "reaction_entropy_at_298_K_J_mol_K": -4.0, "ωB97M-V_reaction_free_energy_at_1_bar_kJ_mol": {"100 °C": 72.1, "200 °C": 72.3, "300 °C": 72.4, "400 °C": 72.5}, "paths": [{"whole_spin": "singlet", "tries": 100, "path": "The lowest found. A lower one may exist.", "stages": [{"saddle_between": "the reactants' complex and the products' complex, by descents in DFT", "imaginary_mode_cm-1": "83i", "enthalpy_over_the_free_reactants_at_298_K_kJ_mol": {"ωB97M-V": 6.9, "PW6B95-D3(BJ)": 1.8, "PBE0-D3(BJ)": 7.0, "r²SCAN-D4": 17.0, "range": "15.2 kJ/mol, 186% of their mean size", "signs": "too near zero to tell"}, "of_which_zero_point_kJ_mol": 8.5, "entropy_at_298_K_J_mol_K": -221.9, "parting": ["Hf–Cl 2.81 Å, order 0.29", "Si–H 2.05 Å, order 0.23"], "forming": ["Hf–H 1.89 Å, order 0.69", "Si–Cl 2.12 Å, order 0.93"], "other_bonds_between_the_two": ["Hf–Si 3.05 Å, order 0.15", "Hf–N 2.34 Å, order 0.42"], "charge_on_the_first_reactants_atoms_e": -0.14, "structure_Å": "Hf 0.00 0.00 0.00; C -1.61 -0.95 -1.63; H -1.55 -2.02 -1.84; C -2.39 -0.34 -0.61; H -3.02 -0.85 0.11; C -2.17 1.06 -0.68; H -2.60 1.80 -0.01; C -1.26 1.31 -1.73; H -0.87 2.29 -2.01; C -0.91 0.07 -2.32; H -0.20 -0.07 -3.13; Cl -0.72 -2.37 1.31; Cl -0.63 1.00 2.13; Cl 1.77 1.40 -0.84; N 1.70 -3.38 2.54; H 2.64 -3.64 2.80; H 1.08 -3.34 3.33; Si 1.39 -2.48 1.11; H 0.81 -1.58 -0.64; N 2.26 -3.33 -0.05; H 2.27 -3.08 -1.03; H 2.56 -4.27 0.14; N 1.76 -0.77 1.34; H 1.72 -0.42 2.29; H 2.60 -0.44 0.88"}], "lowest_complexes_found": [{"what": "the reactants' complex", "enthalpy_over_the_free_reactants_at_298_K_kJ_mol": {"ωB97M-V": -69.1, "PW6B95-D3(BJ)": -76.0, "PBE0-D3(BJ)": -66.5, "r²SCAN-D4": -60.3, "range": "15.7 kJ/mol, 23% of their mean size", "signs": "agree"}, "entropy_at_298_K_J_mol_K": -209.7, "parting": ["Hf–Cl 2.48 Å, order 0.86", "Si–H 1.52 Å, order 0.73"], "forming": ["Hf–H 2.23 Å, order 0.23", "Si–Cl 3.21 Å, order 0.06"], "other_bonds_between_the_two": ["Hf–Si 2.98 Å, order 0.24", "Hf–N 2.36 Å, order 0.42"], "charge_on_the_first_reactants_atoms_e": -0.25}]}], "rates": {"°C": [100, 200, 300, 400], "log10_rate_constant_cm3_per_molecule_and_s": {"ωB97M-V": [-19.8, -18.7, -18.4, -18.2], "PW6B95-D3(BJ)": [-20.6, -18.5, -17.9, -17.8], "PBE0-D3(BJ)": [-20.2, -18.7, -18.4, -18.2], "r²SCAN-D4": [-20.8, -19.8, -19.3, -19.0], "range": [1.0, 1.3, 1.4, 1.2]}, "ωB97M-V_log10_chance_per_collision": [-10.2, -9.2, -8.9, -8.7], "ωB97M-V_limited_at_300_°C_by": "a saddle", "ωB97M-V_tunnelling_factor_at_the_highest_saddle": [1.0, 1.0, 1.0, 1.0]}, "doubts": ["Some of these results are doubtful; see the notes after them."], "notes_on_the_results": {"doubts": ["The highest saddle is also held by another of the model's groups (Hf–N 2.34 Å, order 0.42). Unless that is a neighbouring group of the site itself, a surface may not offer it, so the saddle may lie too low."]}, "run_times": ["search over shapes, conformers and spins, with the learned potential OrbMol-v2, 4 runs (11 to 14 atoms): 30 to 55 s each on 4 vCPUs (AMD EPYC).", "ωB97X-D3(BJ) relaxations and vibrations, and single points in four functionals, in PySCF, 4 runs (11 to 14 atoms): 147 to 1,043 s each on 8 vCPUs (AMD EPYC).", "search for a reaction's path, with the learned potential OrbMol-v2 (25 atoms): 1,769 s on 16 vCPUs (AMD EPYC).", "ωB97X-D3(BJ) saddle search and vibrations, and single points in four functionals, in PySCF (25 atoms): 11,814 s on 16 vCPUs (AMD EPYC).", "ωB97X-D3(BJ) relaxation of a complex, its vibrations, and single points in four functionals, in PySCF (25 atoms): 7,393 s on 16 vCPUs (AMD EPYC).", "CCSD(T) in a triple-zeta basis, and MP2 in that and a quadruple-zeta one, in PySCF (14 atoms): 5,719 s on 32 vCPUs (AMD EPYC).", "CCSD(T) in a triple-zeta basis, and MP2 in that and a quadruple-zeta one, in PySCF, 2 runs (11 atoms): 273 to 298 s each on 8 vCPUs (AMD EPYC).", "CCSD(T) in a triple-zeta basis, and MP2 in that and a quadruple-zeta one, in PySCF (14 atoms): 2,206 s on 16 vCPUs (AMD EPYC)."]}